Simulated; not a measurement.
{"property": "ideal shear strength", "host": "BaF2", "host_structure": "fluorite-type", "load": "shear on (0 0 1) along [1 1 0]", "series": ["Ideal strengths of fluorite-type BaF2", "The ideal strength of fluorite-type crystals in shear on (0 0 1) along [1 1 0]"], "definition": "The crystal's (0 0 1) planes, whose normal is z, are sheared evenly towards [1 1 0], which is x, with its atoms and the other five stresses relaxed. The ideal strength is the first peak of the true stress against the engineering strain, along a path that keeps the cell's periodicity and the symmetry that the load leaves. It is an upper bound for a crystal with no defects, and real ones usually fail far below it.", "method": "r²SCAN, PBEsol and RPBE each relaxed the crystal and followed its own path, in VASP 6.6.1 (a patched build), in a cell of 3 atoms with 512 k-points and Gaussian smearing of 0.07 eV. All values are from plane waves to 600 eV and the PAW datasets Ba_sv_GW and F_GW_new. Stresses were corrected for the basis's Pulay stress. An optimiser of ours relaxed whatever the load's symmetry leaves free, until what was left should change the stress by about 1% or 0.02 GPa, though a point, even the peak, can be some 6% high where the crystal is about to give way. The highest point was then nudged, within that symmetry, and relaxed again more tightly. A fall of under 2% or 0.03 GPa isn't counted as a peak. The peak is the highest calculated point, so its strain can be off by half a step, and its stress can be about 2% low. HSE06 is a single point at r²SCAN's peak, on 125 k-points. Its stress is the slope of its energy along that path, with r²SCAN's change to the finer mesh added, so it only estimates its own peak. The runs had no spin. r²SCAN's path was tested near its highest stress, and further back if it was unstable there. The test took the phonons by finite displacements (Phonopy), at the 8 wavevectors of a supercell of 24 atoms with 18 k-points, and long waves in every direction from the elastic constants under that stress. It misses instabilities at other wavevectors, and any that has healed by that strain. Wavevectors are in the conventional cell's reciprocal vectors. Gaps are those on the k-mesh. There is no spin–orbit coupling, zero-point motion or temperature.", "known_errors": "On the cases calculated so far, the main method missed its check against published measurements, most of them taken from abstracts or at second hand: a crystal's lowest limit in shear differed from the stress at an indenter's first pop-in by 38% (1.9 GPa) at the median of 22 crystals, and was the higher in 12, and the order was right in 83% of the pairs whose measurements differ by over 30%. In a sample of cases, a finer k-mesh with less smearing moved most peaks by under 1%, but several metals' by up to 7%. Where a curve pauses, the mesh can also decide whether that pause counts as the first peak, and so change the value severalfold. Single points in a second code, our DFT code, on the same structures gave most peak stresses within 2%, and all over 1 GPa within 6%. Where PBEsol's peak was estimated in the same way as HSE06's, as a test, it missed that functional's own by 1% at the median, but by over 10% in a few cases.", "peak_stress_GPa": {"r2SCAN": 5.08, "PBEsol": 4.93, "RPBE": 3.11, "HSE06": 5.03}, "agreement": "The methods span 1.97 GPa, or 43% of their mean size.", "strain_at_the_peak_percent": {"r2SCAN": 28.0, "PBEsol": 28.0, "RPBE": 24.5}, "how_the_path_ends": {"r2SCAN, PBEsol and RPBE": "The stress passes through a smooth peak."}, "earlier_instability": "In r²SCAN the path becomes unstable at about 23.3% strain and 4.83 GPa, which is 95% of its highest stress, by a soft phonon at q = (0, 0, 1). Beyond that the crystal would leave this path. It may fail there, or turn into a less symmetric form that carries more, which wasn't followed.", "peak_stress_over_modulus_under_this_load_r2SCAN": 0.193, "unstrained_crystal": {"space_group": "Fm-3m (225)", "conventional_cell_to_which_the_indices_refer": {"r2SCAN": {"a_ang": 6.194}, "PBEsol": {"a_ang": 6.139}, "RPBE": {"a_ang": 6.359}}, "modulus_under_this_load_from_the_elastic_constants_r2SCAN_GPa": 26.4, "the_same_from_a_parabola_through_the_path's_first_three_points_r2SCAN_GPa": 26.6, "structure_r2SCAN": {"cell_ang": [[2.19, 2.19, 3.097], [2.19, -2.19, 3.097], [4.38, 0.0, 0.0]], "atoms_ang": ["Ba 0.000 0.000 0.000", "F 2.190 0.000 1.549", "F 6.570 0.000 4.646"]}}, "path_r2SCAN": {"columns": ["strain_percent", "stress_GPa", "energy_meV_per_atom", "volume_change_percent", "strain_along_z_percent", "the_F–F_bond_that_stretches_most_ang", "gap_eV"], "rows": ["0.0 | 0.0 | 0.0 | 0.0 | 0.0 | 3.097 | 7.41", "1.4 | 0.37 | 0.3 | 0.0 | 0.0 | 3.098 | 7.4", "3.5 | 0.91 | 2.0 | 0.0 | 0.0 | 3.103 | 7.4", "7.0 | 1.81 | 7.9 | 0.0 | 0.1 | 3.124 | 7.39", "10.5 | 2.64 | 17.5 | 0.1 | 0.2 | 3.159 | 7.38", "14.0 | 3.43 | 30.8 | 0.1 | 0.4 | 3.206 | 7.36", "17.5 | 4.09 | 47.4 | 0.2 | 0.7 | 3.275 | 7.31", "21.0 | 4.61 | 66.9 | 0.2 | 1.2 | 3.363 | 7.26", "24.5 | 4.95 | 88.6 | 0.1 | 1.8 | 3.473 | 7.21", "28.0 | 5.08 | 111.5 | 0.2 | 2.8 | 3.607 | 7.15", "31.5 | 4.95 | 134.3 | 0.1 | 4.1 | 3.759 | 7.07"]}, "tests_of_stability_r2SCAN": {"columns": ["strain_percent", "lowest_phonon", "stiffness_of_the_softest_long_wave_GPa"], "rows": ["14.0 | 1.81 THz at q = (0.5, 0.5, -0.5) | 18.3", "21.0 | 1.04 THz at q = (0, 0, 1) | 10.5", "24.5 | 0.76i THz at q = (0, 0, 1) | 5.0"]}, "path_PBEsol_strain_percent_and_stress_GPa": "0.0 0.0; 1.4 0.37; 3.5 0.91; 7.0 1.79; 10.5 2.62; 14.0 3.4; 17.5 4.04; 21.0 4.54; 24.5 4.83; 28.0 4.93; 29.8 4.84; 31.5 4.67", "path_RPBE_strain_percent_and_stress_GPa": "0.0 0.0; 1.4 0.27; 3.5 0.68; 7.0 1.33; 10.5 1.93; 14.0 2.44; 17.5 2.83; 21.0 3.07; 23.3 3.11; 24.5 3.11; 26.2 3.03; 28.0 2.92", "at_the_highest_stress_r2SCAN": {"space_group": "C2/m (12)", "stresses_xx_yy_zz_yz_xz_xy_GPa_tension_positive": [-0.01, 0.0, -0.01, 0.0, 5.08, 0.0], "bonds_in_the_cell_with_their_lengths_unstrained_and_here_ang": ["1 F–F: 3.10 to 3.61", "2 Ba–F: 2.68 to 2.98", "2 F–F: 3.10 to 3.29", "4 Ba–F: 2.68 to 2.69", "1 F–F: 3.10 to 3.04", "2 Ba–F: 2.68 to 2.55", "2 F–F: 3.10 to 2.89"], "structure": {"cell_ang": [[2.972, 2.22, 3.185], [2.972, -2.22, 3.185], [4.211, 0.0, 0.0]], "atoms_ang": ["Ba 0.000 0.000 0.000", "F 2.390 0.000 1.781", "F 7.765 0.000 4.589"]}}, "gaps_there_on_HSE06's_mesh_eV": {"HSE06": 8.46, "r2SCAN": 7.18}, "run_times": ["r²SCAN relaxation of the crystal, in VASP (3 atoms): 126 s on 16 vCPUs (AMD EPYC).", "r²SCAN relaxations along the path, in VASP (3 atoms): 742 s on 16 vCPUs (AMD EPYC).", "HSE06 single point at the peak, in VASP (3 atoms): 295 s on 32 vCPUs (Intel Xeon).", "r²SCAN single point at the peak, in VASP (3 atoms): 25 s on 16 vCPUs (AMD EPYC).", "r²SCAN phonons and stiffness of the unstrained crystal, in VASP (24 atoms): 482 s on 32 vCPUs (AMD EPYC).", "r²SCAN phonons and stiffness of the strained crystal, in VASP, 3 runs (24 atoms): 731 to 1,126 s each on 32 vCPUs (AMD EPYC, Intel Xeon).", "PBEsol relaxation of the crystal, in VASP (3 atoms): 22 s on 16 vCPUs (Intel Xeon).", "PBEsol relaxations along the path, in VASP (3 atoms): 273 s on 16 vCPUs (AMD EPYC).", "RPBE relaxation of the crystal, in VASP (3 atoms): 27 s on 16 vCPUs (AMD EPYC).", "RPBE relaxations along the path, in VASP (3 atoms): 385 s on 16 vCPUs (AMD EPYC)."]}